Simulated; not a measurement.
{"material": "Fm-3m SnTe(100) on R-3m CuInO₂(01-12)", "family": "junctions of semiconductors and insulators", "design": {"substrate": "CuInO2", "film": "SnTe", "fit": 1}, "method": "One abrupt interface between two stoichiometric slabs in vacuum, at 0 K, with the film strained to the substrate. Indices are on the axes of each space group's standard setting. Each crystal was relaxed beforehand in r²SCAN+rVV10 in VASP. The learned potential PET-MAD ranked its faces and endings, and with D3 chose the arrangement, and but for magnetic metals and some other magnets set the film's thinning and inner displacements and each slab's far face, which DFT holds as they are. r²SCAN+rVV10 in our DFT code (PAW, 480 eV, dipole correction) relaxed up to 6 Å on each side of the interface, and the same atoms of each slab alone, for up to three pairs of endings. The values are those of the pair with the highest work of separation less the cost of its two cuts, which is the potential's less what the bare slabs gain in DFT. Band edges are those of the unstrained bulk crystals in HSE06, plus any spin–orbit shift, lined up by the atoms' potentials in each slab's middle, and followed to the interface along any field there. The spin–orbit shifts of SnTe are HSE06's own, on that build. They're how far the whole zone's edges move, against the mean potential, when the coupling is turned on. The spin–orbit shifts of CuInO₂ are from r²SCAN in VASP.", "check_against_measurements": {"summary": "The valence offsets were compared with published measurements on 103 pairs, whatever face was measured, and the conduction offsets on 40, many of them derived from measured gaps. They were 0.91 and 0.93 eV off (root mean square). Half of the valence offsets were within 0.38 eV, but 19 missed by over 1 eV, and the worst by 3.9 eV. Sorted afterwards, those with a face that is said to be made neutral by a partly filled plane, or with a warning of a field, did no better than predicting no change, and those with a gap of over 6 eV were about 1.2 eV off. The work and the dipole are unchecked. About a fifth of the library was added after this comparison: most of its magnets, ordered alloys and semimetals, every crystal of over 24 atoms, and those with Pr, Nd or a noble gas.", "properties": {"valence offset": {"bar": "missed, with a mean error in a change of 0.92 eV, against a bar of 0.35 and 1.76 for predicting no change", "least_change_taken_as_resolved": "0.95 eV"}, "conduction offset": {"bar": "missed, with a mean error in a change of 0.70 eV, against a bar of 0.35 and 1.42 for predicting no change", "least_change_taken_as_resolved": "0.95 eV"}}}, "known_limit": "Our DFT code often warns that a k-mesh, which is shifted off Γ, lacks the crystal's symmetry. For 107 bulk crystals with that warning, the HSE06 gaps were within 0.1 eV of VASP's. Its effect on the slabs is untested.", "warnings": ["Nothing tests how far the two crystals would react in time, or whether this interface could be grown. Other faces, endings or oxygen contents can give very different values."], "caution": "Some of these results are doubtful; see the notes after them.", "substrate": {"formula": "CuInO2", "space_group": "R-3m", "lattice_lengths_A": [3.299, 3.299, 17.358], "face": "(01-12)", "cells_in_the_ending": 1, "outer_planes_before_relaxing": "O, CuIn at 0.6 Å, O at 1.1 Å, O at 2.7 Å", "on_the_relaxed_bare_face": "each element's outermost atom lies at a depth of 0.0 Å for O, 0.6 Å for Cu and 0.6 Å for In", "hse06_gap_eV": 1.68, "r2scan_rvv10_gap_without_spin_orbit_coupling_eV": 0.66, "spin_orbit_coupling_included": true, "bare_ionisation_energy_eV": 5.67, "bare_electron_affinity_eV": 3.98}, "film": {"formula": "SnTe", "space_group": "Fm-3m", "lattice_lengths_A": [6.337, 6.337, 6.337], "face": "(100)", "cells_in_the_ending": 1, "outer_planes_before_relaxing": "SnTe, SnTe at 3.2 Å", "on_the_relaxed_bare_face": "each element's outermost atom lies at a depth of 0.0 Å for Te and 0.1 Å for Sn", "note": "The lattice lengths are the unstrained crystal's, and the bare levels the strained film's.", "hse06_gap_eV": null, "r2scan_rvv10_gap_without_spin_orbit_coupling_eV": 0.06, "spin_orbit_coupling_included": true, "bare_ionisation_energy_eV": null, "bare_electron_affinity_eV": null}, "fit": "2 cells of SnTe(100) on 2 of CuInO₂(01-12), with [010] along [01-1-1], in 40.2 Å² and 100 atoms; the film is strained by +4.1% and −3.9% in the plane and +0.2% along its normal", "values": {"valence_offset_eV": null, "conduction_offset_eV": null, "work_of_separation_J_per_m2": 0.76, "shortest_distance_across_A": 2.3, "interface_dipole_eV": -0.16, "alignment": null}, "standard_errors": {"valence_offset_eV": null, "conduction_offset_eV": null, "interface_dipole_eV": 0.2}, "definitions": {"valence_offset_eV": "The film's valence edge less the substrate's.", "conduction_offset_eV": "The film's conduction edge less the substrate's.", "work_of_separation_J_per_m2": "The energy to part the interface into two relaxed slabs, with the film still strained.", "shortest_distance_across_A": "The shortest distance between an atom of the substrate and one of the film.", "interface_dipole_eV": "How far joining raises the film's levels against the substrate's, from where a common vacuum level puts them.", "standard_errors": "Rough allowances for tied endings, a field in a slab, charge in r²SCAN's bands or a semimetal's gap on the k-mesh. They aren't statistical, and leave out the method's own error."}, "search": ["the learned potential PET-MAD, with D3's dispersion, relaxed 32 placings, and has a work of separation of 0.67 J/m² for this one", "CuInO₂ ends, before relaxing and in one cell of its face, in O, CuIn at 0.6 Å, O at 1.1 Å, O at 2.7 Å", "SnTe ends, before relaxing and in one cell of its face, in SnTe, SnTe at 3.2 Å"], "other_endings": [], "bonding": "shortest distance across 2.30 Å (Sn–O, the film's atom first); contacts within 1.17 times their covalent radii and 0.7 Å of both atoms' shortest: Sn–O 2.5 per nm² at 2.30 Å, Sn–Cu 2.5 per nm² at 2.86 Å, Te–In 2.5 per nm² at 3.02 Å, Sn–In 2.5 per nm² at 3.13 Å", "structure": {"cell_A": [[0.0, 6.091, 0.0], [-6.599, 0.0, 0.0], [0.0, 0.0, 57.6]], "symbols": "O Cu In O O Cu In O O Cu In O O Cu In O O Cu In O O Cu In O O Cu In O O Cu In O O Cu In O O Cu In O O Cu In O O Cu In O O Cu In O O Cu In O O Cu In O O Cu In O O Cu In O O Cu In O Sn Te Sn Te Sn Te Sn Te Sn Te Sn Te Sn Te Sn Te Sn Te Sn Te Sn Te Sn Te Sn Te Sn Te", "substrate_atoms": 72, "positions_from_the_learned_potential_A": [[-0.0, 0.64, 6.73], [-6.6, 5.0, 7.33], [-1.65, 1.77, 7.33], [-6.6, 3.21, 7.75], [-1.65, 1.6, 9.48], [-1.65, 5.95, 10.04], [-0.0, 2.92, 9.94], [-1.65, 4.2, 10.54], [-0.0, 2.47, 12.09], [-0.0, 0.73, 12.66], [-1.65, 3.78, 12.66], [-0.0, 5.08, 13.23], [-1.65, 3.36, 14.8], [-1.65, 1.62, 15.37], [-0.0, 4.67, 15.37], [-1.65, 5.98, 15.95], [-0.0, 4.26, 17.52], [-0.0, 2.52, 18.09], [-1.65, 5.56, 18.09], [-0.0, 0.78, 18.66], [-1.65, 5.15, 20.23], [-1.65, 3.41, 20.8], [-0.0, 0.37, 20.8], [-1.65, 1.67, 21.38], [-0.0, 6.04, 22.94], [-0.0, 4.3, 23.52], [-1.65, 1.26, 23.52], [-3.3, 2.57, 24.09], [-1.65, 0.83, 25.65], [-1.64, 5.19, 26.25], [-6.59, 2.16, 26.21], [-1.64, 3.44, 26.78], [-6.56, 1.74, 28.36], [-3.28, 5.99, 28.74], [-1.66, 2.98, 28.93], [-3.25, 4.28, 29.33], [-3.3, 0.64, 6.73], [-3.3, 5.0, 7.33], [-4.95, 1.77, 7.33], [-3.3, 3.21, 7.75], [-4.95, 1.6, 9.48], [-4.95, 5.95, 10.04], [-3.3, 2.92, 9.94], [-4.95, 4.2, 10.54], [-3.3, 2.47, 12.09], [-3.3, 0.73, 12.66], [-4.95, 3.78, 12.66], [-3.3, 5.08, 13.23], [-4.95, 3.36, 14.8], [-4.95, 1.62, 15.37], [-3.3, 4.67, 15.37], [-4.95, 5.98, 15.95], [-3.3, 4.26, 17.52], [-3.3, 2.52, 18.09], [-4.95, 5.56, 18.09], [-3.3, 0.78, 18.66], [-4.95, 5.15, 20.23], [-4.95, 3.41, 20.8], [-3.3, 0.37, 20.8], [-4.95, 1.67, 21.38], [-3.3, 6.04, 22.94], [-3.3, 4.3, 23.52], [-4.95, 1.26, 23.52], [-6.6, 2.57, 24.09], [-4.95, 0.84, 25.65], [-4.96, 5.21, 26.25], [-3.3, 2.15, 26.22], [-4.96, 3.46, 26.79], [-3.32, 1.69, 28.35], [-6.59, 6.03, 28.71], [-4.94, 3.11, 28.95], [-0.05, 4.35, 29.44], [-4.65, 2.45, 50.76], [-1.35, 2.44, 50.87], [-1.34, 2.45, 47.83], [-4.67, 2.44, 47.77], [-4.65, 2.44, 44.54], [-1.35, 2.44, 44.54], [-1.35, 2.44, 41.37], [-4.65, 2.44, 41.37], [-4.65, 2.44, 38.19], [-1.35, 2.44, 38.19], [-1.37, 2.45, 35.07], [-4.63, 2.48, 34.91], [-4.37, 2.32, 31.91], [-1.45, 2.32, 31.88], [-1.35, 5.5, 50.76], [-4.65, 5.48, 50.87], [-4.64, 5.49, 47.83], [-1.37, 5.49, 47.77], [-1.35, 5.49, 44.54], [-4.65, 5.49, 44.54], [-4.65, 5.49, 41.37], [-1.35, 5.49, 41.37], [-1.35, 5.49, 38.19], [-4.65, 5.49, 38.19], [-4.85, 5.51, 35.0], [-1.31, 5.49, 35.0], [-0.85, 5.27, 31.42], [-4.57, 5.5, 32.06]], "relaxed_positions_A": [[-0.0, 0.64, 6.73], [-6.6, 5.0, 7.33], [-1.65, 1.77, 7.33], [-6.6, 3.21, 7.75], [-1.65, 1.6, 9.48], [-1.65, 5.95, 10.04], [-0.0, 2.92, 9.94], [-1.65, 4.2, 10.54], [0.0, 2.47, 12.09], [0.0, 0.73, 12.66], [-1.65, 3.78, 12.66], [0.0, 5.08, 13.23], [-1.65, 3.36, 14.8], [-1.65, 1.62, 15.37], [0.0, 4.67, 15.37], [-1.65, 5.98, 15.95], [0.0, 4.26, 17.52], [0.0, 2.52, 18.09], [-1.65, 5.56, 18.09], [0.0, 0.78, 18.66], [-1.65, 5.15, 20.23], [-1.65, 3.41, 20.8], [0.0, 0.37, 20.8], [-1.65, 1.67, 21.38], [0.0, 6.04, 22.94], [0.0, 4.3, 23.52], [-1.65, 1.26, 23.52], [-3.3, 2.57, 24.09], [-1.64, 0.84, 25.66], [-1.64, 5.19, 26.25], [-6.59, 2.17, 26.21], [-1.64, 3.44, 26.79], [-6.55, 1.73, 28.36], [-3.27, 5.99, 28.76], [-1.66, 2.98, 28.93], [-3.24, 4.29, 29.34], [-3.3, 0.64, 6.73], [-3.3, 5.0, 7.33], [-4.95, 1.77, 7.33], [-3.3, 3.21, 7.75], [-4.95, 1.6, 9.48], [-4.95, 5.95, 10.04], [-3.3, 2.92, 9.94], [-4.95, 4.2, 10.54], [-3.3, 2.47, 12.09], [-3.3, 0.73, 12.66], [-4.95, 3.78, 12.66], [-3.3, 5.08, 13.23], [-4.95, 3.36, 14.8], [-4.95, 1.62, 15.37], [-3.3, 4.67, 15.37], [-4.95, 5.98, 15.95], [-3.3, 4.26, 17.52], [-3.3, 2.52, 18.09], [-4.95, 5.56, 18.09], [-3.3, 0.78, 18.66], [-4.95, 5.15, 20.23], [-4.95, 3.41, 20.8], [-3.3, 0.37, 20.8], [-4.95, 1.67, 21.38], [-3.3, 6.04, 22.94], [-3.3, 4.3, 23.52], [-4.95, 1.26, 23.52], [-6.6, 2.57, 24.09], [-4.95, 0.84, 25.65], [-4.95, 5.2, 26.24], [-3.3, 2.15, 26.22], [-4.95, 3.46, 26.8], [-3.31, 1.68, 28.35], [-6.58, 6.04, 28.72], [-4.92, 3.09, 28.95], [-0.03, 4.34, 29.42], [-4.67, 2.51, 50.76], [-1.38, 2.5, 50.86], [-1.37, 2.5, 47.82], [-4.7, 2.5, 47.76], [-4.67, 2.5, 44.53], [-1.38, 2.5, 44.53], [-1.38, 2.5, 41.36], [-4.67, 2.5, 41.36], [-4.67, 2.5, 38.18], [-1.38, 2.5, 38.18], [-1.42, 2.48, 35.08], [-4.64, 2.51, 34.96], [-4.37, 2.4, 31.95], [-1.44, 2.37, 31.88], [-1.38, 5.55, 50.76], [-4.68, 5.54, 50.86], [-4.67, 5.55, 47.82], [-1.4, 5.54, 47.76], [-1.38, 5.55, 44.53], [-4.67, 5.55, 44.53], [-4.67, 5.55, 41.36], [-1.38, 5.55, 41.36], [-1.38, 5.55, 38.18], [-4.67, 5.55, 38.18], [-4.93, 5.55, 34.95], [-1.37, 5.54, 35.03], [-0.88, 5.29, 31.33], [-4.61, 5.55, 32.02]], "largest_force_eV_per_A": 0.019}, "notes_on_the_results": {"warnings": ["Over the whole zone, and with spin–orbit coupling, HSE06 leaves SnTe next to no gap, so it has no band edges to line up."], "why_null": "Values of hse06_gap_eV, bare_ionisation_energy_eV, bare_electron_affinity_eV, valence_offset_eV, conduction_offset_eV and alignment that aren't known to be sound are left out."}, "run_times": ["structure search with the learned potential PET-MAD and D3 (100 atoms): 186 s on 16 vCPUs (AMD EPYC).", "r²SCAN+rVV10 potentials and edges of a bulk crystal in our DFT code, 2 runs (2 to 4 atoms): 4 to 5 s each on 16 vCPUs (AMD EPYC).", "HSE06 band edges of a bulk crystal in our DFT code, 2 runs (2 to 4 atoms): 4 to 9 s each on 16 vCPUs (AMD EPYC).", "r²SCAN+rVV10 relaxation of a slab in our DFT code, 3 runs (28 to 100 atoms): 66 to 673 s each on 16 vCPUs (AMD EPYC, Intel Xeon).", "r²SCAN+rVV10 single point of a slab in our DFT code, 3 runs (28 to 100 atoms): 15 to 199 s each on 16 vCPUs (AMD EPYC, Intel Xeon).", "HSE06 band edges of CuInO₂, at listed points and over the zone, in our DFT code (4 atoms): 18 s on 16 vCPUs (Intel Xeon).", "HSE06 band edges of SnTe, at listed points and over the zone, in our DFT code (2 atoms): 7 s on 16 vCPUs (AMD EPYC).", "HSE06 band edges of SnTe over the zone, without and with spin–orbit coupling, each started from r²SCAN, in our DFT code (2 atoms): 16 s on 16 vCPUs (Intel Xeon)."]}